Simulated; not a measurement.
{"series": "Paramagnetic pairs with Si on a site of Ga in zinc-blende GaP, at the charge +1", "what_changes": "its partner (a small v is a vacancy)", "about": "These values are gathered from the members' own records, and the series may have further members that aren't given here. A pair of members is compared in the methods that have both. The methods disagree on it if two put it in opposite orders, each by more than any stated margin, and it's otherwise too close to tell if one is within that margin. Signs are counted likewise. A percentage is null where the mean size is within the margin. Agreement between methods doesn't show that they're right.", "quantities": [{"quantity": "the principal hyperfine coupling of ⁶⁹Ga, for the shell and along the axis where it's largest in HSE06, in MHz", "methods_and_checks": ["These are calculated by DFT in VASP, in HSE06, a dielectric-dependent PBE0, r²SCAN and PBEsol, all at HSE06's static structure, with no spin–orbit coupling. Even in the hybrids, a small isotropic part can be off by tens of per cent or more for that reason, as each record's tests on radicals show. Each cell has one k-point. For the same spin density a coupling goes as 1/S. Against measured couplings, HSE06's median error in size was 7% for nuclei other than transition-metal guests' own, which passed our check, and 39% for those, which missed it: d³ and d⁵ ions were too small, and the d⁷ and d⁸ ions of Co, Ni and Cu too large."], "members": [{"member": "H_i, S = 1/2", "note": "never the lowest charge", "HSE06": 54.9, "DD-PBE0": 56.3, "r²SCAN": 58.8, "PBEsol": 57.7}, {"member": "O_P, S = 1/2", "note": "never the lowest charge", "HSE06": 689.0, "DD-PBE0": 649.0, "r²SCAN": 712.0, "PBEsol": 577.0}, {"member": "Si_Ga, S = 1/2", "note": "In PBEsol this coupling differs between the one k-point and a mesh by 16% of the larger.", "HSE06": 255.0, "DD-PBE0": 255.0, "r²SCAN": 257.0, "PBEsol": 236.0}, {"member": "Te_P, S = 1/2", "note": "never the lowest charge", "HSE06": 72.0, "DD-PBE0": 74.0, "r²SCAN": 79.2}, {"member": "v_Ga, S = 3/2", "note": "another state is close. In PBEsol this coupling differs between the one k-point and a mesh by 23% of the larger.", "HSE06": -20.5, "DD-PBE0": -17.3, "r²SCAN": -17.5, "PBEsol": -11.6}, {"member": "v_P, S = 1/2", "note": "never the lowest charge", "HSE06": 421.0, "DD-PBE0": 404.0, "r²SCAN": 420.0, "PBEsol": 377.0}]}, {"quantity": "the principal hyperfine coupling of ³¹P, for the shell and along the axis where it's largest in HSE06, in MHz", "methods_and_checks": ["These are calculated by DFT in VASP, in HSE06, a dielectric-dependent PBE0, r²SCAN and PBEsol, all at HSE06's static structure, with no spin–orbit coupling. Even in the hybrids, a small isotropic part can be off by tens of per cent or more for that reason, as each record's tests on radicals show. Each cell has one k-point. For the same spin density a coupling goes as 1/S. Against measured couplings, HSE06's median error in size was 7% for nuclei other than transition-metal guests' own, which passed our check, and 39% for those, which missed it: d³ and d⁵ ions were too small, and the d⁷ and d⁸ ions of Co, Ni and Cu too large."], "members": [{"member": "H_i, S = 1/2", "note": "never the lowest charge", "HSE06": 637.0, "DD-PBE0": 576.0, "r²SCAN": 666.0, "PBEsol": 534.0}, {"member": "O_P, S = 1/2", "note": "never the lowest charge", "HSE06": 69.2, "DD-PBE0": 64.3, "r²SCAN": 75.9, "PBEsol": 56.4}, {"member": "Si_Ga, S = 1/2", "HSE06": 792.0, "DD-PBE0": 736.0, "r²SCAN": 743.0, "PBEsol": 622.0}, {"member": "Te_P, S = 1/2", "note": "never the lowest charge. In PBEsol this coupling differs between the one k-point and a mesh by 15% of the larger.", "HSE06": 209.0, "DD-PBE0": 214.0, "r²SCAN": 217.0, "PBEsol": 213.0}, {"member": "v_Ga, S = 3/2", "note": "another state is close", "HSE06": 270.0, "DD-PBE0": 236.0, "r²SCAN": 279.0, "PBEsol": 208.0}, {"member": "v_P, S = 1/2", "note": "never the lowest charge", "HSE06": 110.0, "DD-PBE0": 105.0, "r²SCAN": 119.0, "PBEsol": 104.0}], "agreement": {"margin": 1.0, "all methods": {"on_each_member's_sign": {"agree": 6, "disagree": 0}, "on_each_pair's_order": {"agree": 14, "disagree": 1}}, "DD-PBE0 against HSE06": {"on_each_member's_sign": {"agree": 6, "disagree": 0}, "on_each_pair's_order": {"agree": 15, "disagree": 0}, "mean_difference": -26.0, "mean_absolute_difference_as_percent_of_the_mean_size": 7.9, "mean_absolute_difference_in_changes_between_members_as_percent_of_their_mean_size": 9.7}, "r²SCAN against HSE06": {"on_each_member's_sign": {"agree": 6, "disagree": 0}, "on_each_pair's_order": {"agree": 15, "disagree": 0}, "mean_difference": 2.12, "mean_absolute_difference_as_percent_of_the_mean_size": 5.3, "mean_absolute_difference_in_changes_between_members_as_percent_of_their_mean_size": 7.6}, "PBEsol against HSE06": {"on_each_member's_sign": {"agree": 6, "disagree": 0}, "on_each_pair's_order": {"agree": 14, "disagree": 1}, "mean_difference": -58.3, "mean_absolute_difference_as_percent_of_the_mean_size": 17.1, "mean_absolute_difference_in_changes_between_members_as_percent_of_their_mean_size": 23.0}}}]}